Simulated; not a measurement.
{"series": "Ordered monolayers: R = dodecyl; bare Rh(111); 4.60 molecules per nm²", "what_changes": "the head", "about": "These values are gathered from the members' own records, and the series may have further members that aren't given here. A pair of members is compared in the methods that have both. The methods disagree on it if two put it in opposite orders, each by more than any stated margin, and it's otherwise too close to tell if one is within that margin. Signs are counted likewise. A percentage is null where the mean size is within the margin. Agreement between methods doesn't show that they're right.", "quantities": [{"quantity": "the energy of the equation, per molecule, in eV", "methods_and_checks": ["Plane-wave PAW DFT in VASP 6.6.1, at 0 K with no vibrations. rev-vdW-DF2 relaxed the structures, and r²SCAN+rVV10, optB88-vdW and BEEF-vdW are single points on those. These calculations missed our marks against measured monolayers, as their changes of work function are off by 69 to 87%, mostly too negative, and their energies are unchecked. A second, harder search of 55 random layers found a packing over 0.1 eV lower for 3 of them, by up to 0.3 eV (16%). It moved their changes of work function, which depend strongly on the packing, by about 0.14 eV (12%) on average, and by up to 1.6 eV."], "members": [{"member": "R–C≡CH → RCC* + ½ H₂", "rev-vdW-DF2": -2.96, "r²SCAN+rVV10": -3.19, "optB88-vdW": -3.21, "BEEF-vdW": -2.22}, {"member": "R–NH₂ → RNH₂*", "rev-vdW-DF2": -1.93, "r²SCAN+rVV10": -2.08, "optB88-vdW": -2.34, "BEEF-vdW": -1.36}, {"member": "R–OH → RO* + ½ H₂", "rev-vdW-DF2": -1.25, "r²SCAN+rVV10": -1.43, "optB88-vdW": -1.69, "BEEF-vdW": -0.64}, {"member": "R–PO(OH)₂ → RPO₃* + H₂", "rev-vdW-DF2": -1.7, "r²SCAN+rVV10": -1.96, "optB88-vdW": -2.22, "BEEF-vdW": -0.85}, {"member": "R–PO(OH)₂ → RPO₃H* + ½ H₂", "rev-vdW-DF2": -2.41, "r²SCAN+rVV10": -2.69, "optB88-vdW": -2.95, "BEEF-vdW": -1.72}, {"member": "R–SH → RS* + ½ H₂", "rev-vdW-DF2": -2.92, "r²SCAN+rVV10": -3.12, "optB88-vdW": -3.27, "BEEF-vdW": -2.27}], "agreement": {"margin": 0.1, "all methods": {"on_each_member's_sign": {"agree": 6, "disagree": 0}, "on_each_pair's_order": {"agree": 14, "disagree": 0, "too_close_to_tell": 1}}, "r²SCAN+rVV10 against rev-vdW-DF2": {"on_each_member's_sign": {"agree": 6, "disagree": 0}, "on_each_pair's_order": {"agree": 14, "disagree": 0, "too_close_to_tell": 1}, "mean_difference": -0.217, "mean_absolute_difference_as_percent_of_the_mean_size": 9.9, "mean_absolute_difference_in_changes_between_members_as_percent_of_their_mean_size": 7.2}, "optB88-vdW against rev-vdW-DF2": {"on_each_member's_sign": {"agree": 6, "disagree": 0}, "on_each_pair's_order": {"agree": 14, "disagree": 0, "too_close_to_tell": 1}, "mean_difference": -0.418, "mean_absolute_difference_as_percent_of_the_mean_size": 19.1, "mean_absolute_difference_in_changes_between_members_as_percent_of_their_mean_size": 15.7}, "BEEF-vdW against rev-vdW-DF2": {"on_each_member's_sign": {"agree": 6, "disagree": 0}, "on_each_pair's_order": {"agree": 14, "disagree": 0, "too_close_to_tell": 1}, "mean_difference": 0.685, "mean_absolute_difference_as_percent_of_the_mean_size": 31.2, "mean_absolute_difference_in_changes_between_members_as_percent_of_their_mean_size": 14.4}}}, {"quantity": "the change of work function, in eV", "methods_and_checks": ["Plane-wave PAW DFT in VASP 6.6.1, at 0 K with no vibrations. rev-vdW-DF2 relaxed the structures, and r²SCAN+rVV10, optB88-vdW and BEEF-vdW are single points on those. These calculations missed our marks against measured monolayers, as their changes of work function are off by 69 to 87%, mostly too negative, and their energies are unchecked. A second, harder search of 55 random layers found a packing over 0.1 eV lower for 3 of them, by up to 0.3 eV (16%). It moved their changes of work function, which depend strongly on the packing, by about 0.14 eV (12%) on average, and by up to 1.6 eV."], "members": [{"member": "R–C≡CH → RCC* + ½ H₂", "rev-vdW-DF2": -1.46, "r²SCAN+rVV10": -1.41, "optB88-vdW": -1.43, "BEEF-vdW": -1.29}, {"member": "R–NH₂ → RNH₂*", "rev-vdW-DF2": -3.15, "r²SCAN+rVV10": -3.17, "optB88-vdW": -3.14, "BEEF-vdW": -3.05}, {"member": "R–OH → RO* + ½ H₂", "rev-vdW-DF2": -1.84, "r²SCAN+rVV10": -1.76, "optB88-vdW": -1.8, "BEEF-vdW": -1.64}, {"member": "R–PO(OH)₂ → RPO₃* + H₂", "rev-vdW-DF2": -1.15, "r²SCAN+rVV10": -0.93, "optB88-vdW": -1.07, "BEEF-vdW": -0.88}, {"member": "R–PO(OH)₂ → RPO₃H* + ½ H₂", "rev-vdW-DF2": -1.55, "r²SCAN+rVV10": -1.45, "optB88-vdW": -1.5, "BEEF-vdW": -1.32}, {"member": "R–SH → RS* + ½ H₂", "rev-vdW-DF2": -1.73, "r²SCAN+rVV10": -1.67, "optB88-vdW": -1.7, "BEEF-vdW": -1.54}], "agreement": {"margin": 0.3, "all methods": {"on_each_member's_sign": {"agree": 6, "disagree": 0}, "on_each_pair's_order": {"agree": 10, "disagree": 0, "too_close_to_tell": 5}}, "r²SCAN+rVV10 against rev-vdW-DF2": {"on_each_member's_sign": {"agree": 6, "disagree": 0}, "on_each_pair's_order": {"agree": 10, "disagree": 0, "too_close_to_tell": 5}, "mean_difference": 0.0817, "mean_absolute_difference_as_percent_of_the_mean_size": 4.9, "mean_absolute_difference_in_changes_between_members_as_percent_of_their_mean_size": 12.1}, "optB88-vdW against rev-vdW-DF2": {"on_each_member's_sign": {"agree": 6, "disagree": 0}, "on_each_pair's_order": {"agree": 10, "disagree": 0, "too_close_to_tell": 5}, "mean_difference": 0.04, "mean_absolute_difference_as_percent_of_the_mean_size": 2.2, "mean_absolute_difference_in_changes_between_members_as_percent_of_their_mean_size": 3.7}, "BEEF-vdW against rev-vdW-DF2": {"on_each_member's_sign": {"agree": 6, "disagree": 0}, "on_each_pair's_order": {"agree": 10, "disagree": 0, "too_close_to_tell": 5}, "mean_difference": 0.193, "mean_absolute_difference_as_percent_of_the_mean_size": 10.7, "mean_absolute_difference_in_changes_between_members_as_percent_of_their_mean_size": 9.2}}}]}